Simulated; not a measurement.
{"formula": "Ti6InGe", "space_group": "Amm2", "property": "orbital make-up of the electronic states", "method": {"name": "r²SCAN, with Löwdin's projections of the states", "program": "our DFT code", "known_error": "In our tests on 61 crystals, our DFT code and VASP agreed within 0.05 eV on a centre and 1 point on a share nine times in ten, but another choice of orbitals often changes a share by 10 to 60% of itself, and typically moves a centre by 0.1 eV, or by 0.3 for an early metal's d and 0.7 for a metal's p."}, "notes": ["Our DFT code projects the states on free atoms' orbitals, made orthogonal by Löwdin's method, and our own script averages over energy, so counts and shares are approximate.", "A shell's centre is the mean energy of the middle 80% of its filled states, over all its element's atoms, and its marks are the means around their 10% and 90% points. Its count includes its share of the bonds, so a formally empty shell has one too.", "Energies are from the Fermi level, and states are counted down to −17 eV. A shell may have gaps between its marks, so its centre is a mean and needn't be a level. Weight in a distant band can pull a mark far out, and the centre too.", "Densities of states are of both spins, and are converged to about 5%, except beside narrow peaks and in dips. Those at the Fermi level are averaged over about 0.1 eV, so beside a steep edge they take in its tail.", "The rest of the states lies in shells that aren't named, such as most elements' outer s, or in no orbital, as between the atoms. Most metals' empty p shells aren't projected on, so their neighbours' counts and shares take in part of that weight.", "These states are calculated without spin–orbit coupling, which would split In 5p."], "caution": "The crystal's structure or ground state is in some doubt; see the notes after the results.", "structure": {"cell": {"a": 4.672, "b": 6.023, "c": 9.742}, "sites": [["Ti", "2a", 0, 0, 0], ["Ti", "2b", 0.5, 0, 0.2895], ["Ti", "4d", 0, 0.2308, 0.7414], ["Ti", "4e", 0.5, 0.243, 0.5574], ["In", "2a", 0, 0, 0.4798], ["Ge", "2b", 0.5, 0, 0.815]], "relaxed_in": "r²SCAN", "starting_structure": "a guess, made by putting other elements into a known structure and scaling its cell"}, "values": {"filled_shells": {"Ti 3d": {"electrons_per_atom": 2.9, "centre_eV": -1.23, "lower_mark_eV": -3.3, "upper_mark_eV": -0.3}, "In 5s": {"electrons_per_atom": 1.2, "centre_eV": -6.5, "lower_mark_eV": -7.1, "upper_mark_eV": -3.6}, "In 5p": {"electrons_per_atom": 2.8, "centre_eV": -2.48, "lower_mark_eV": -4.4, "upper_mark_eV": -0.9}, "Ge 4s": {"electrons_per_atom": 1.4, "centre_eV": -9.09, "lower_mark_eV": -9.6, "upper_mark_eV": -6.0}, "Ge 4p": {"electrons_per_atom": 3.3, "centre_eV": -3.08, "lower_mark_eV": -4.5, "upper_mark_eV": -1.4}}, "states_at_the_fermi_level_per_eV_per_atom": 0.83, "mean_states_per_eV_per_atom_in_ranges_from_the_fermi_level": {"−1.5 to 0 eV": 1.03, "−0.3 to 0 eV": 0.96, "0 to 0.3 eV": 0.71, "0 to 1.5 eV": 0.98}, "shares_at_the_fermi_level_percent": {"Ti 3d": 86, "In 5p": 5, "Ge 4p": 2, "the rest": 7}, "states_at_the_fermi_level_per_eV_per_atom_of_its_element": {"Ti 3d": 0.95, "In 5s": 0.009, "In 5p": 0.32, "Ge 4s": 0.01, "Ge 4p": 0.16}}, "ground_state": {"method": "r²SCAN", "program": "our DFT code", "energy_above_hull_meV_per_atom": 53, "magnetic_order": "antiferromagnetic", "kind_of_order_is_decided_in_this_method": false}, "notes_on_the_results": {"notes": ["Within 1.5 eV of the Fermi level the density of states, per eV and atom and averaged over about 0.1 eV, is highest (1.72) at −0.60 eV. It stays above half of that from −0.93 to −0.08 eV. Within 1.5 eV of the Fermi level it is lowest (0.48) at −1.15 eV.", "The remaining notes are on the crystal's structure and ground state.", "The crystal's relaxation began in space group P-6m2 with 8 atoms in the primitive cell, and didn't keep that symmetry.", "The magnetic order is undecided, since the lowest states are too close to rank with confidence. Only some starts reach its moments, and DFT often gives such a metal moments that the real one lacks, so this one's may not be real.", "Against the structure on which the magnetic orders were first compared, the lowest one's relaxation strains the crystal by up to 4.1% and shifts atoms by up to 0.24 Å."]}, "run_times": {"this_property": ["Our DFT code, r²SCAN single point with density of states (16 atoms, 192 k-points, 1,078-point k-mesh for the density of states, spin-polarised): 5.0 min on 16 vCPUs (AMD EPYC)."]}}